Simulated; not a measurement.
{"property": "segregation of a dopant, solute or vacancy to a planar fault", "host": "Ru", "host_structure": "hcp", "fault": "coherent twin boundary on (1 0 -1 2)", "guest": "Nb on a site of Ru", "series": ["Guests on sites of Ru at the coherent twin boundary on (1 0 -1 2) in hcp Ru"], "definition": "A segregation energy is that of the cell with the guest at a site, less that with it at the reference, 8.2 Å from the fault's middle. A negative one means that the fault binds the guest. The crystal is mirrored across the boundary.", "method": "r²SCAN in our DFT code, with plane waves and PAW, in a fixed periodic cell of 264 sites, in which the faults lie 17 Å apart and the guest 10.3 Å from its images. The learned potential PET-MAD, which knows no charge, relaxed 15 starts, with the guest or its neighbours pushed off each site. r²SCAN relaxed every atom, from each ideal site, keeping each start's symmetry. The plane waves faded out smoothly about a cutoff of 450 eV, with Gaussian smearing of 0.2 eV, and energies are taken to zero width. It was relaxed on 3×3×1 k-points, and its energy is on 6×6×2. Our DFT code's search for lower electronic states ran on each final structure, on the coarser mesh, and included magnetic ones. PBEsol and RPBE repeated the main sites as single points on r²SCAN's structures, at 360 and 360 eV. The structures were scaled by 0.996 for PBEsol and 1.011 for RPBE, which brings the pure host to that functional's own volume. There is no spin–orbit coupling, and no vibration or temperature. Neighbours are listed out to 3.22 Å, or to 1.22 times the nearest one's distance if that is more.", "known_errors": "These segregation energies haven't been checked against measurements. Wider or longer cells, or denser k-meshes, moved the energies of ten substitutional solutes in nonmagnetic elemental metals by 0.005 eV (5%) on average, and at most by 0.02. Larger cells weren't tried in compounds. A search with three times the starts and no symmetry changed one of 13 cases drawn at random, none of them an interstitial, by over 0.01 eV. That was Ni in TiN, by 0.06, which can leave its site in several directions. A metal's expansion is an estimate, corrected by the finer mesh's stress and a guessed stiffness, and can differ by 0.05 Å from its relaxed structure's.", "segregation_energy_on_the_tighter_site_in_the_fault's_middle_plane_eV": {"r2SCAN": 0.095, "PBEsol": 0.117, "RPBE": 0.103}, "agreement": "The methods agree on the sign. They span 0.022, or 21% of their mean size.", "lowest_site_near_the_fault": {"height_ang": 0.0, "segregation_energy_eV": {"r2SCAN": -0.611, "PBEsol": -0.633, "RPBE": -0.55}}, "sites": [{"height_ang": 0.0, "segregation_energy_eV": {"r2SCAN": 0.095, "PBEsol": 0.117, "RPBE": 0.103}, "r2SCAN": {"without_the_guest": {"neighbours_ang": "4 Ru at 2.530, 1 Ru at 2.589, 4 Ru at 2.641, 2 Ru at 2.704", "bader_charge_e": -0.01}, "neighbours_ang": "4 Ru at 2.549, 1 Ru at 2.637, 4 Ru at 2.676, 2 Ru at 2.789", "move_off_the_site_ang": 0.01, "bader_charge_e": 1.27, "segregation_on_the_coarser_mesh_eV": 0.098}}, {"height_ang": 0.0, "segregation_energy_eV": {"r2SCAN": -0.611, "PBEsol": -0.633, "RPBE": -0.55}, "r2SCAN": {"without_the_guest": {"neighbours_ang": "1 Ru at 2.589, 4 Ru at 2.669, 2 Ru at 2.704, 4 Ru at 2.928, 2 Ru at 2.934", "bader_charge_e": 0.01}, "neighbours_ang": "1 Ru at 2.596, 2 Ru at 2.699, 4 Ru at 2.748, 4 Ru at 2.934, 2 Ru at 2.952", "move_off_the_site_ang": 0.01, "bader_charge_e": 1.33, "segregation_on_the_coarser_mesh_eV": -0.606}}, {"height_ang": -1.31, "segregation_energy_eV": {"r2SCAN": -0.207}, "r2SCAN": {"without_the_guest": {"neighbours_ang": "1 Ru at 2.619, 2 Ru at 2.641, 2 Ru at 2.647, 2 Ru at 2.669, 2 Ru at 2.704, 2 Ru at 2.715, 1 Ru at 2.802", "bader_charge_e": -0.01}, "neighbours_ang": "2 Ru at 2.643, 1 Ru at 2.678, 4 Ru at 2.704, 2 Ru at 2.749, 2 Ru at 2.766, 1 Ru at 2.900", "move_off_the_site_ang": 0.07, "bader_charge_e": 1.3, "segregation_on_the_coarser_mesh_eV": -0.211}}, {"height_ang": -7.66, "segregation_energy_eV": {"r2SCAN": 0.004}, "r2SCAN": {"without_the_guest": {"neighbours_ang": "3 Ru at 2.635, 2 Ru at 2.644, 1 Ru at 2.652, 4 Ru at 2.704, 2 Ru at 2.709", "bader_charge_e": 0.0}, "neighbours_ang": "3 Ru at 2.666, 2 Ru at 2.681, 1 Ru at 2.687, 6 Ru at 2.738", "move_off_the_site_ang": 0.0, "bader_charge_e": 1.32, "segregation_on_the_coarser_mesh_eV": 0.013}}, {"height_ang": -8.18, "role": "the reference", "stands_at_eV": 0.0, "r2SCAN": {"without_the_guest": {"neighbours_ang": "4 Ru at 2.637, 2 Ru at 2.654, 2 Ru at 2.697, 2 Ru at 2.704, 2 Ru at 2.709", "bader_charge_e": 0.0}, "neighbours_ang": "3 Ru at 2.670, 1 Ru at 2.678, 2 Ru at 2.688, 4 Ru at 2.736, 2 Ru at 2.740", "move_off_the_site_ang": 0.0, "bader_charge_e": 1.32}}], "relaxation_volume_at_the_reference_from_the_cell's_pressure_r2SCAN_ang3": 3.9, "clean_fault_r2SCAN": {"energy_mJ_per_m2": 981, "expansion_along_the_normal_ang": 0.09, "volume_for_each_site_ang3": 13.57}, "perfect_crystal_r2SCAN": {"space_group": "P6_3/mmc (194)", "unstrained_cell_to_which_the_indices_refer": {"a_ang": 2.704, "b_ang": 2.704, "c_ang": 4.263, "alpha": 90.0, "beta": 90.0, "gamma": 120.0}, "bulk_modulus_at_fixed_shape_and_sites_GPa": 338}, "structures_r2SCAN": {"about": "The atoms are those nearest the guest, in Å from it, with z along the fault's normal.", "cell_ang": [[8.113, -6.333, 0.0], [8.113, 6.333, 0.0], [0.0, 0.0, 34.85]], "at_a_height_of_0.0_ang": ["Nb 0.000 0.000 0.000", "Ru -1.382 -0.873 -1.956", "Ru -1.382 -0.873 1.956", "Ru 1.382 -0.873 -1.956", "Ru 1.382 -0.873 1.956", "Ru 0.000 -2.637 0.000", "Ru -1.372 1.883 -1.317", "Ru -1.372 1.883 1.317", "Ru 1.372 1.883 -1.317", "Ru 1.372 1.883 1.317", "Ru 2.789 0.014 0.000", "Ru -2.789 0.014 0.000", "Ru 0.000 0.872 -3.436", "Ru 0.000 0.872 3.436", "Ru 2.691 -2.573 0.000", "Ru -2.691 -2.573 0.000", "Ru 0.000 3.738 0.000", "Ru 0.000 -2.862 -2.914", "Ru 0.000 -2.862 2.914", "Ru -2.704 0.883 -3.457", "Ru -2.704 0.883 3.457", "Ru 2.704 0.883 -3.457", "Ru 2.704 0.883 3.457", "Ru 0.000 3.460 -2.922", "Ru 0.000 3.460 2.922", "Ru 4.065 -0.880 -1.964", "Ru 4.065 -0.880 1.964", "Ru -4.065 -0.880 -1.964", "Ru -4.065 -0.880 1.964", "Ru -2.713 3.764 0.000"], "at_the_reference": ["Nb 0.000 0.000 0.000", "Ru 0.000 2.615 0.524", "Ru -1.373 0.862 2.122", "Ru 1.373 0.862 2.122", "Ru 0.000 -0.280 -2.663", "Ru 1.369 -2.045 -1.081", "Ru -1.369 -2.045 -1.081", "Ru 1.362 -1.767 1.580", "Ru -1.362 -1.767 1.580", "Ru 2.738 0.004 -0.007", "Ru -2.738 0.004 -0.007", "Ru -1.375 1.743 -1.606", "Ru 1.375 1.743 -1.606", "Ru 0.000 -0.869 3.646", "Ru -2.700 2.580 0.519", "Ru 2.700 2.580 0.519", "Ru 2.699 -0.282 -2.624", "Ru -2.699 -0.282 -2.624", "Ru 0.000 -3.743 0.520", "Ru 0.000 2.860 3.151", "Ru 0.000 -2.863 -3.160", "Ru 2.707 -0.871 3.660", "Ru -2.707 -0.871 3.660", "Ru -1.350 4.316 -1.067", "Ru 1.350 4.316 -1.067", "Ru -4.056 0.852 2.104", "Ru 4.056 0.852 2.104", "Ru 2.706 -3.755 0.518", "Ru -2.706 -3.755 0.518", "Ru 4.059 -2.025 -1.075"]}, "notes_on_the_results": {"doubts": ["r²SCAN in VASP gave no result, as its run crashed, or ran out of time or memory."]}, "run_times": ["r²SCAN relaxation of the perfect crystal, in our DFT code (2 atoms): 19 s on 8 vCPUs (AMD EPYC).", "a search of a boundary's structures on the learned potential PET-MAD (44 atoms): 78 s on 16 vCPUs (AMD EPYC).", "r²SCAN relaxation of a fault, with single points of it and of the perfect crystal, in our DFT code (44 atoms): 1,285 s on 16 vCPUs (AMD EPYC).", "a search of a guest's sites and forms on the learned potential PET-MAD (264 atoms): 65 s on 16 vCPUs (Intel Xeon).", "r²SCAN runs of the wide cell without a guest, in our DFT code, 2 runs (264 atoms): 507 to 813 s each on 16 vCPUs (AMD EPYC, Intel Xeon).", "r²SCAN relaxation and single point of a guest at one site, in our DFT code, 5 runs (264 atoms): 175 to 196 s each on one H200.", "PBEsol search for the perfect crystal's volume, in our DFT code (2 atoms): 7 s on 8 vCPUs (AMD EPYC).", "PBEsol single points on r²SCAN's structures, in our DFT code, 3 runs (264 atoms): 1,506 to 2,655 s each on 32 vCPUs (AMD EPYC).", "RPBE search for the perfect crystal's volume, in our DFT code (2 atoms): 9 s on 8 vCPUs (AMD EPYC).", "RPBE single points on r²SCAN's structures, in our DFT code, 3 runs (264 atoms): 2,326 to 3,177 s each on 32 vCPUs (AMD EPYC)."]}